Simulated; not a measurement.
{"film": "amorphous Ga–Zn oxide (Ga:Zn = 5:1)", "defect": "one added F", "series": "Added F atoms in amorphous Ga–Zn oxide (Ga:Zn = 5:1), from site to site", "method": "Plane-wave PAW DFT in our DFT code, at the one k-point (¼, ¼, ¼) and at the film's own fixed lattice. r²SCAN found the structures, with the middle of a smooth cutoff at 330 eV in the searches and then at 540 eV. HSE06, DD-PBE0 and HISS are single points at those structures, at 510 eV. DD-PBE0 has 1/ε∞ = 0.309 of exact exchange, by the film's calculated ε∞, and HISS is a double range-separated hybrid. An even number of electrons was relaxed without spin, and then tested for a lower magnetic state in r²SCAN, but not in the hybrids. \"HSE06, relaxed\" is no single point, but has each structure converged again in HSE06. At each charge DFT relaxed starting structures about the site. Where a first round of those gave a form of the wanted sort, with an even number of electrons, a learned potential proposed more. The lowest form of that sort was taken, which needn't be the lowest in the cell. Where hops were searched, it then settled, step by step, into any lower minimum that it reaches with its charge kept, either over less than 0.2 eV or, if that minimum is no hop away, by a way no higher than its lowest hop. The film wasn't annealed about it. Only the ion F⁻ was searched, between the film's atoms or in the place of an O that it pushes out. The first starts lay within about 3.5 Å of the chosen O, and were followed wherever they relaxed to. A hop moves the defect by over 1.5 Å, or changes which anions are bonded to each other. It keeps its charge all the way, and in r²SCAN has a barrier back of at least 0.15 eV. Ways on which the charge leaves for a band weren't aimed at, and don't count. A move of under 2.5 Å counts only if the ion both loses a metal and gains one. Changing places with an O was hardly searched. A hop may only cross the void that it's in, and leaving that can take several times as much, so the lowest doesn't show how mobile it is. A hop's barrier is r²SCAN's highest saddle over the start, with no zero-point energy or correction for images. Where it has several, those within 0.1 eV of that one were tested too, and some lower ones, as where its prefactor is large. Its rate adds the waiting time over any of them that lengthens the wait by a quarter or more in some method. An untested one may still be the slowest. A rate is along that one way, and counts no time in any minimum but the start. A hop's end may fall further. A single hop may be undone, so these aren't the activation energies of diffusion. Climbing-image nudged elastic bands (NEBs) ran towards the likeliest neighbouring minima. A saddle was sought at each hump, and any that converged was relaxed down both sides, until saddles, or NEBs with no hump, joined the two ends, or a few rounds had run. The lowest hops found are given, with each sort of end in turn. Rates are from harmonic transition-state theory with quantum modes and no thermal expansion, times Skodje and Truhlar's tunnelling factor for a parabolic barrier. A prefactor is one saddle's rate divided by exp(−barrier/kT), so it includes the zero-point energy, which the barrier leaves out. Every method's rate has r²SCAN's prefactor, in which any other mode within 15 cm⁻¹ of zero counts as 15. The modes are the whole cell's, at the lower cutoff. Structures and charges are r²SCAN's. A way that was still unjoined after a few rounds of NEBs was dropped, unless those put it under every joined hop, in which case more were run. In, Ga and Zn count as bonded to O, F or N within 2.65, 2.35 and 2.5 Å, and to Cl within 0.35 more. Two anions are bonded within 2.1 Å, or 2.3 with Cl. A metal's count of O leaves out an added O₂. Its bond to O is broken or made if it passes that length by 0.15 Å on both sides.", "film's_making": "The film is modelled by 8 cubic, periodic and stoichiometric cells of 174 atoms, with no surface and no hydrogen of their own. A learned potential cooled each from a melt, at 10 K/ps from 1,900 to 700 K, at no pressure. r²SCAN relaxed the cells to zero pressure, though a cube keeps a shear stress of about 1 GPa, and aged them: it put a vacancy (neutral, and +2) or a proton at each O, or a hydride beside each metal atom, relaxed, undid that and relaxed again, and kept any form that was over 0.04 eV lower with no O–O or metal–metal bond. A wider search can still find lower ones. A sputtered or ALD film isn't made so, and its structure may differ.", "known_errors": "At 14 sites of seven such defects in two compositions, r²SCAN's search was repeated with about twice the starts and paths. Two, of F and Cl in an O's place, found lower starts and hadn't ended. Of the others' 14 lowest barriers, eight stayed within 0.05 eV, and six fell, by 3 to 23%, so a lower hop is often missed. Converged again in cells four times as large, in r²SCAN at the lower cutoff, 13 barriers moved by 0.06 eV (root mean square; 4% of their mean), and one of them by about 20%. Another, which moves 26 atoms, didn't converge there. At the same structures, 94 r²SCAN barriers, none of them O₂'s, differed in VASP by 0.05 eV (root mean square; 4% of their mean), and the oxide ion's by 9%. Against the RPA at the same structures, 131 barriers of F, Cl, N₂ and the oxide ion differed by 8% in r²SCAN, 4% in HSE06, 5% in DD-PBE0 and 14% in HISS (root mean squares, over their mean of 1.3 eV). These defects' prefactors weren't tested, and nor was the harmonic approximation.", "lab_check": "We know of no measured barrier or rate that is surely this defect's, so these values are unchecked.", "cell": {"atoms": "Ga60 Zn12 O102", "side_Å": 12.86, "film's_density_g/cm³": 5.2}, "site": "cell 7, site 167, an O that was chosen at random, apart from its cell's others", "charges": [{"charge": "−1", "start": {"it_is": "a fluoride ion", "its_anions": [{"atom": "F", "its_metals_(and_how_many_O_each_has)": "Ga at 1.96 Å (4 O), Ga at 2.00 Å (4 O)", "Bader_charge_e": -0.79}]}, "search": "21 relaxations at neighbouring places, 26 NEBs and 38 saddles, some of which may be the same", "hops": [{"hop": "F moves to another place", "its_move_Å": 2.58, "its_metals": {"kept": "none", "lost": "Ga2", "gained": "Ga2"}, "saddles_on_the_way": 1, "film's_change": {"furthest_move": "F by 2.58 Å", "move_over_0.5_Å": "1 F, 2 O and 2 Ga", "bonds_broken": "2 Ga–O", "bonds_made": "3 Ga–O and 1 Zn–O"}, "saddle": {"its_unstable_mode_moves_most": "F", "its_anions": [{"atom": "F", "its_metals_(and_how_many_O_each_has)": "Zn at 2.06 Å (4 O), Ga at 2.22 Å (5 O)", "Bader_charge_e": -0.82}], "atoms_within_3.5_Å_of_the_moving_F_xyz": "F 0.00 0.00 0.00; Zn 1.29 -1.60 -0.16; Ga 0.24 0.53 -2.15; O -1.06 1.85 -1.32; O 1.51 1.64 -1.20; Ga 0.18 2.58 -0.18; O -0.29 -2.52 0.53; O 1.39 -0.99 -2.05; O 2.58 -0.38 1.05; O -2.04 -0.09 2.02; Ga -1.54 -1.87 1.64; Ga 2.68 1.17 0.13; Ga -0.85 1.15 2.61; O -0.06 2.47 1.67", "imaginary_wavenumber_cm⁻¹": 104}, "end": {"it_is": "a fluoride ion", "its_anions": [{"atom": "F", "its_metals_(and_how_many_O_each_has)": "Ga at 1.97 Å (4 O), Ga at 2.32 Å (5 O)", "Bader_charge_e": -0.82}]}, "end_over_the_start_eV": {"r²SCAN": 0.38, "HSE06": 0.34, "DD-PBE0": 0.32, "HISS": 0.34, "HSE06, relaxed": 0.35}, "barrier_eV": {"r²SCAN": 0.87, "HSE06": 0.83, "DD-PBE0": 0.8, "HISS": 0.78, "HSE06, relaxed": 0.84}, "barrier's_range_across_methods": {"eV": 0.09, "percent_of_their_mean": 11}, "zero-point_change_eV": 0.0, "rates": {"100 °C": {"prefactor_THz": 16.0, "log10_of_the_rate_per_second": {"r²SCAN": 1.4, "HSE06": 2.0, "DD-PBE0": 2.4, "HISS": 2.7, "HSE06, relaxed": 1.8}, "range_in_decades": 1.2}, "250 °C": {"prefactor_THz": 18.0, "log10_of_the_rate_per_second": {"r²SCAN": 4.9, "HSE06": 5.3, "DD-PBE0": 5.6, "HISS": 5.8, "HSE06, relaxed": 5.2}, "range_in_decades": 0.9}, "400 °C": {"prefactor_THz": 19.0, "log10_of_the_rate_per_second": {"r²SCAN": 6.8, "HSE06": 7.1, "DD-PBE0": 7.3, "HISS": 7.5, "HSE06, relaxed": 7.0}, "range_in_decades": 0.7}}}, {"hop": "F moves to another place", "its_move_Å": 2.3, "its_metals": {"kept": "none", "lost": "Ga2", "gained": "Ga2"}, "saddles_on_the_way": 1, "film's_change": {"furthest_move": "F by 2.30 Å", "move_over_0.5_Å": "1 F, 2 O and 2 Ga", "bonds_broken": "2 Ga–O and 1 Zn–O", "bonds_made": "4 Ga–O"}, "saddle": {"its_unstable_mode_moves_most": "F", "its_anions": [{"atom": "F", "its_metals_(and_how_many_O_each_has)": "Ga at 2.03 Å (5 O)", "Bader_charge_e": -0.82}], "atoms_within_3.5_Å_of_the_moving_F_xyz": "F 0.00 0.00 0.00; Ga -1.38 0.42 1.44; Ga -0.13 2.11 -1.04; Ga 0.23 -0.45 -2.34; O -1.48 1.88 0.33; O -0.82 -1.43 1.80; O 0.33 -2.04 -1.39; Ga -0.54 -2.42 0.21; O 1.32 1.02 -1.94; O 0.56 0.76 2.41; O -1.09 0.90 -2.22; Ga 1.00 -1.03 2.22; O -2.92 -0.37 0.13; O 2.38 -1.54 1.13; Ga -2.68 0.28 -1.59", "imaginary_wavenumber_cm⁻¹": 76}, "end": {"it_is": "a fluoride ion", "its_anions": [{"atom": "F", "its_metals_(and_how_many_O_each_has)": "Ga at 1.93 Å (4 O), Ga at 2.04 Å (5 O)", "Bader_charge_e": -0.8}]}, "end_over_the_start_eV": {"r²SCAN": 0.94, "HSE06": 0.99, "DD-PBE0": 1.02, "HISS": 1.02, "HSE06, relaxed": 1.01}, "barrier_eV": {"r²SCAN": 1.25, "HSE06": 1.28, "DD-PBE0": 1.3, "HISS": 1.36, "HSE06, relaxed": 1.29}, "barrier's_range_across_methods": {"eV": 0.11, "percent_of_their_mean": 8}, "zero-point_change_eV": -0.04, "rates": {"100 °C": {"prefactor_THz": 75.0, "log10_of_the_rate_per_second": {"r²SCAN": -3.0, "HSE06": -3.4, "DD-PBE0": -3.7, "HISS": -4.4, "HSE06, relaxed": -3.5}, "range_in_decades": 1.5}, "250 °C": {"prefactor_THz": 72.0, "log10_of_the_rate_per_second": {"r²SCAN": 1.9, "HSE06": 1.6, "DD-PBE0": 1.3, "HISS": 0.8, "HSE06, relaxed": 1.4}, "range_in_decades": 1.1}, "400 °C": {"prefactor_THz": 71.0, "log10_of_the_rate_per_second": {"r²SCAN": 4.5, "HSE06": 4.3, "DD-PBE0": 4.1, "HISS": 3.7, "HSE06, relaxed": 4.2}, "range_in_decades": 0.8}}}], "barriers_of_the_other_hops_that_were_found,_in_r²SCAN_at_the_lower_cutoff_eV": [1.45]}], "note_on_the_runs": "A run of rough relaxations has up to four, with the time of all and the steps of the longest.", "run_times": ["rough r²SCAN relaxations of a search, in our DFT code, 6 runs (175 atoms): 189 to 782 s each on 4 vCPUs (AMD EPYC, Intel Xeon).", "rough r²SCAN bands, with their saddles and descents, in our DFT code, 26 runs (175 atoms): 244 to 4,677 s each on 4 vCPUs (AMD EPYC, AMD EPYC 9755, Intel Xeon).", "r²SCAN saddle search and single point, in our DFT code, 2 runs (175 atoms): 204 to 399 s each on 8 vCPUs (AMD EPYC, AMD EPYC 9755).", "single points in HSE06, DD-PBE0, HISS, with the search for lower states, in our DFT code, 4 runs (175 atoms): 38 to 63 s each on one H100.", "HSE06 saddle search and single point, in our DFT code, 2 runs (175 atoms): 31 to 34 s each on one H100.", "r²SCAN relaxation and single point, in our DFT code, 2 runs (175 atoms): 202 to 300 s each on 8 vCPUs (AMD EPYC 9755).", "HSE06 relaxation and single point, in our DFT code, 2 runs (175 atoms): 23 to 25 s each on one H100.", "the whole cell's rough r²SCAN force constants, by finite differences, in our DFT code, 2 runs (175 atoms): 16,010 to 19,387 s each on 4 vCPUs (AMD EPYC).", "the whole cell's rough r²SCAN force constants, by finite differences, in our DFT code (175 atoms): 219 s on one H100."]}